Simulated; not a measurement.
{"formula": "RaSiAs2", "space_group": "I-42d", "property": "Bader charges", "method": {"name": "r²SCAN+rVV10, with Bader's analysis of the density", "program": "our DFT code", "known_error": "In our tests on over 100 crystals, our DFT code's and VASP's mean charges of an element differed by 0.01 e in the median, and by about 0.3 e at most, in perchlorates, where our DFT code's match a calculation with all the electrons."}, "notes": ["A Bader charge is not an oxidation state: in a salt it's usually smaller, and in an alloy it also counts how the atoms share the space.", "Our own script averages the atoms' charges, and gives any maximum of the density on a bond between two like atoms of a non-metal or metalloid to those atoms.", "The values leave out spin–orbit coupling.", "The remaining notes are on the crystal's structure and ground state.", "Nearly all the compounds of Ra from which the hull is built are copies of like elements' compounds, so a missing competing phase is likelier than usual."], "caution": "The crystal's structure or ground state is in some doubt; see the notes after the results.", "structure": {"cell": {"a": 7.439, "c": 8.077}, "sites": [["Ra", "4a", 0, 0, 0], ["Si", "4b", 0, 0, 0.5], ["As", "8d", 0.3552, 0.25, 0.125]], "relaxed_in": "r²SCAN+rVV10", "starting_structure": "a guess, made by putting other elements into another crystal's structure, with its cell estimated from like compounds, by learned potentials and a fit to DFT's volumes"}, "values": {"mean_charges_e": {"Ra": 1.39, "Si": 1.08, "As": -1.24}, "mean_basin_volumes_Å3": {"Ra": 31.5, "Si": 14.9, "As": 32.7}}, "ground_state": {"method": "r²SCAN+rVV10", "program": "our DFT code", "energy_above_hull_meV_per_atom": 8, "magnetic_order": "none"}, "notes_on_the_results": {"notes": ["The remaining notes are on the crystal's structure and ground state.", "At its size, the gap in r²SCAN+rVV10 is typically 20 to 40% too narrow, by our tests, and can be under half the real one."]}, "run_times": {"this_property": ["Our DFT code, r²SCAN+rVV10 single point with Bader charges (8 atoms, 192 k-points): 43 s on 4 vCPUs (Intel Xeon)."]}}